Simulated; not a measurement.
{"formula": "Ce2NiO2Se2", "space_group": "P-4m2", "property": "orbital make-up of the electronic states", "method": {"name": "r²SCAN, with Löwdin's projections of the states", "program": "our DFT code", "known_error": "In our tests on 61 crystals, our DFT code and VASP agreed within 0.05 eV on a centre and 1 point on a share nine times in ten, but another choice of orbitals often changes a share by 10 to 60% of itself, and typically moves a centre by 0.1 eV, or by 0.3 for an early metal's d and 0.7 for a metal's p."}, "notes": ["Our DFT code projects the states on free atoms' orbitals, made orthogonal by Löwdin's method, and our own script averages over energy, so counts and shares are approximate.", "A shell's centre is the mean energy of the middle 80% of its filled states, over all its element's atoms, and its marks are the means around their 10% and 90% points. Its count includes its share of the bonds, so a formally empty shell has one too.", "What a shell has below the lowest energy that is counted, as in the 2s bands of N, O and F, is left out, so its count can be short.", "Energies are from the Fermi level, and states are counted down to −12 eV. A shell may have gaps between its marks, so its centre is a mean and needn't be a level. Weight in a distant band can pull a mark far out, and the centre too.", "Densities of states are of both spins, and are converged to about 5%, except beside narrow peaks and in dips. Those at the Fermi level are averaged over about 0.1 eV, so beside a steep edge they take in its tail.", "The rest of the states lies in shells that aren't named, such as most elements' outer s, or in no orbital, as between the atoms. Most metals' empty p shells aren't projected on, so their neighbours' counts and shares take in part of that weight.", "The d shell of Ce is wide enough to take in part of the neighbours' states, so its weight in the filled states and at the Fermi level can be too high.", "These states are calculated without spin–orbit coupling, which would split Ce 4f and Se 4p.", "The remaining notes are on the crystal's structure and ground state.", "r²SCAN leaves the 4f electron of trivalent Ce at the Fermi level, which can make an insulator a metal. A partly filled 4f shell has several states in r²SCAN, and a calculation can end in one that is up to 0.1 eV per atom above the lowest.", "Without a U, r²SCAN can turn an insulating sulfide or selenide with moments into a metal, as r²SCAN did GaV₄S₈ in our tests, though most such metals had no gap in HSE06 either.", "r²SCAN can give a metal moments that are too large, or that the real one lacks, and can choose the wrong order."], "values": {"filled_shells": {"Ce 5d": {"electrons_per_atom": 1.4, "centre_eV": -4.26, "lower_mark_eV": -5.5, "upper_mark_eV": -1.2}, "Ce 4f": {"electrons_per_atom": 1.1, "centre_eV": -1.12, "lower_mark_eV": -4.2, "upper_mark_eV": 0.0}, "Ni 3d": {"electrons_per_atom": 8.8, "centre_eV": -1.88, "lower_mark_eV": -3.9, "upper_mark_eV": -0.5}, "O 2p": {"electrons_per_atom": 4.7, "centre_eV": -4.33, "lower_mark_eV": -5.3, "upper_mark_eV": -3.1}, "Se 4p": {"electrons_per_atom": 4.6, "centre_eV": -3.34, "lower_mark_eV": -5.3, "upper_mark_eV": -0.9}}, "states_at_the_fermi_level_per_eV_per_atom": 0.76, "mean_states_per_eV_per_atom_in_ranges_from_the_fermi_level": {"−1.5 to 0 eV": 0.75, "−0.3 to 0 eV": 0.79, "0 to 0.3 eV": 0.51, "0 to 1.5 eV": 2.41}, "shares_at_the_fermi_level_percent": {"Ce 4f": 77, "Ni 3d": 11, "Se 4p": 7, "Ce 5d": 2, "O 2p": 1, "the rest": 1}, "states_at_the_fermi_level_per_eV_per_atom_of_its_element": {"Ce 5d": 0.064, "Ce 4f": 2.05, "Ni 3d": 0.56, "O 2p": 0.035, "Se 4p": 0.19}}, "structure": {"cell": {"a": 3.979, "c": 7.854}, "sites": [["Ce", "2g", 0, 0.5, 0.3419], ["Ni", "1a", 0, 0, 0], ["O", "1c", 0.5, 0.5, 0.5], ["O", "1d", 0, 0, 0.5], ["Se", "2g", 0, 0.5, 0.8448]], "relaxed_in": "r²SCAN", "starting_structure": "a guess, made by putting other elements into another crystal's structure, and relaxing or resizing it with learned potentials"}, "ground_state": {"method": "r²SCAN", "program": "our DFT code", "energy_above_hull_meV_per_atom": 0, "magnetic_order": "ferrimagnetic", "kind_of_order_is_decided_in_this_method": false}, "notes_on_the_results": {"notes": ["Within 1.5 eV of the Fermi level the density of states, per eV and atom and averaged over about 0.1 eV, is highest (5.06) at +1.20 eV. It stays above half of that from +0.93 to +1.48 eV. Within 1.5 eV of the Fermi level it is lowest (0.37) at +0.30 eV."]}, "run_times": {"this_property": ["Our DFT code, r²SCAN single point with density of states (7 atoms, 405 k-points, 2,601-point k-mesh for the density of states, spin-polarised): 61 s on 16 vCPUs (Intel Xeon)."]}}